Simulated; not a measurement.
{"material": "Fm-3m HoS(100) on Pnma Sb₂S₃(100)", "family": "metals on semiconductors and insulators", "design": {"substrate": "Sb2S3", "film": "HoS", "fit": 1}, "method": "One abrupt interface between two stoichiometric slabs in vacuum, at 0 K, with the film strained to the substrate. Indices are on the axes of each space group's standard setting. Each crystal was relaxed beforehand in r²SCAN+rVV10 in VASP. The learned potential PET-MAD ranked its faces and endings, and with D3 chose the arrangement, and but for magnetic metals and some other magnets set the film's thinning and inner displacements and each slab's far face, which DFT holds as they are. r²SCAN+rVV10 in our DFT code (PAW, 480 eV, dipole correction) relaxed up to 6 Å on each side of the interface, and the same atoms of each slab alone, for up to three pairs of endings. The values are those of the pair with the highest work of separation less the cost of its two cuts, which is the potential's less what the bare slabs gain in DFT. Band edges are those of the unstrained bulk crystals in HSE06, plus any spin–orbit shift from r²SCAN in VASP, lined up by the atoms' potentials in each slab's middle, and followed to the interface along any field there.", "check_against_measurements": {"summary": "The barriers were compared with published measurements on 249 pairs, whatever face was measured and with a pair's two barriers related by its measured gap, and were 0.45 eV off for electrons and 0.53 for holes (root mean square), with the largest misses on wide gaps. Their differences between two substrates under one metal beat predicting none, though for electrons only narrowly without the gaps of over 5 eV, but those between two metals on one substrate didn't: they were 0.44 eV off against 0.38, though 70% of those measured at 0.2 eV or more had the right sign. The works were compared with those of 62 pairs, mostly from liquid drops on ceramics or glass and then raised by 28% (the median by which the solid metals' calculated surface energies exceed their liquids' measured surface tensions), and were 0.76 J/m² too high on average, most of all on nitrides, SiC and diamond, and their differences were worse than predicting none (1.04 against 0.54 J/m²). The dipole is unchecked. Where two metals' barriers were calculated to differ by 0.65 eV or more, the measured difference was typically a third of that, so a ranking of metals is the calculation's, and may not hold in real contacts. The 25 electron barriers that were calculated at 0.6 eV or less, with 1.5 eV or more for holes, were 0.5 eV too low on average. About a fifth of the library was added after this comparison: most of its magnets, ordered alloys and semimetals, every crystal of over 24 atoms, and those with Pr, Nd or a noble gas. Eleven electron barriers with those metals, seven of them Cr's, were then 0.77 eV off, or 0.43 without Cr on BN, which was 2.2 eV too low. Three more were stopped unfinished.", "properties": {"electron barrier": {"bar": "missed, with an error in a change of substrate of 0.63 eV, against a bar of 0.40 and 1.31 for predicting no change", "least_change_taken_as_resolved": "0.65 eV"}, "hole barrier": {"bar": "missed, with an error in a change of substrate of 0.80 eV, against a bar of 0.40 and 1.71 for predicting no change", "least_change_taken_as_resolved": "0.8 eV"}}, "failed": {"a barrier's change between two metals on one substrate": "an error of 0.44 eV, against a bar of 0.40 and 0.38 for predicting no change", "work of separation": "an error in a change of 1.04 J/m², against a bar of 0.45 and 0.54 for predicting no change"}}, "warnings": ["The 4f electrons of Ho are held in the core, as for a trivalent atom, by pslibrary's PAW files with an added f projector that was set by agreement with VASP.", "Nothing tests how far the two crystals would react in time, or whether this interface could be grown. Other faces, endings or oxygen contents can give very different values."], "caution": "Some of these results are doubtful; see the notes after them.", "substrate": {"formula": "Sb2S3", "space_group": "Pnma", "lattice_lengths_A": [11.443, 3.839, 11.22], "face": "(100)", "cells_in_the_ending": 1, "outer_planes_before_relaxing": "S, SbS at 0.8 Å, SbS at 1.9 Å, SbS at 2.8 Å", "on_the_relaxed_bare_face": "each element's outermost atom lies at a depth of 0.0 Å for S and 0.7 Å for Sb", "hse06_gap_eV": 1.78, "r2scan_rvv10_gap_without_spin_orbit_coupling_eV": 1.47, "spin_orbit_coupling_included": true, "bare_ionisation_energy_eV": 5.79, "bare_electron_affinity_eV": 4.0}, "film": {"formula": "HoS", "space_group": "Fm-3m", "lattice_lengths_A": [5.457, 5.457, 5.457], "face": "(100)", "cells_in_the_ending": 1, "outer_planes_before_relaxing": "HoS, HoS at 2.7 Å", "on_the_relaxed_bare_face": "each element's outermost atom lies at a depth of 0.0 Å for S and 0.4 Å for Ho", "note": "The lattice lengths are the unstrained crystal's, and the bare levels the strained film's.", "bare_work_function_eV": 2.59}, "fit": "3 cells of HoS(100) on 1 of Sb₂S₃(100), with [011] along [010], in 43.1 Å² and 70 atoms; the film is strained by −0.5% and −3.1% in the plane and +0.5% along its normal", "values": {"electron_barrier_eV": 0.14, "hole_barrier_eV": 1.65, "work_of_separation_J_per_m2": 1.04, "shortest_distance_across_A": 2.67, "interface_dipole_eV": -1.55}, "standard_errors": {"electron_barrier_eV": 0.2, "hole_barrier_eV": 0.2, "interface_dipole_eV": 0.2}, "definitions": {"electron_barrier_eV": "The substrate's conduction edge less the Fermi level.", "hole_barrier_eV": "The Fermi level less the substrate's valence edge.", "work_of_separation_J_per_m2": "The energy to part the interface into two relaxed slabs, with the film still strained.", "shortest_distance_across_A": "The shortest distance between an atom of the substrate and one of the film.", "interface_dipole_eV": "How far joining raises the film's levels against the substrate's, from where a common vacuum level puts them.", "standard_errors": "Rough allowances for tied endings, a field in a slab, charge in r²SCAN's bands or a semimetal's gap on the k-mesh. They aren't statistical, and leave out the method's own error."}, "search": ["the learned potential PET-MAD, with D3's dispersion, relaxed 32 placings, and has a work of separation of 1.13 J/m² for this one", "Sb₂S₃ ends, before relaxing and in one cell of its face, in S, SbS at 0.8 Å, SbS at 1.9 Å, SbS at 2.8 Å", "HoS ends, before relaxing and in one cell of its face, in HoS, HoS at 2.7 Å", "the potential has no spin, and was given Y in place of Ho"], "other_endings": [], "bonding": "shortest distance across 2.67 Å (Ho–S, the film's atom first); contacts within 1.17 times their covalent radii and 0.7 Å of both atoms' shortest: Ho–S 9.3 per nm² at 2.67–2.91 Å", "structure": {"cell_A": [[3.839, 0.0, 0.0], [0.0, 11.22, 0.0], [0.0, 0.0, 50.4]], "symbols": "S Sb S S Sb Sb S S Sb S S Sb S S Sb Sb S S Sb S S Sb S S Sb Sb S S Sb S S Sb S S Sb Sb S S Sb S Ho S Ho S Ho S Ho S Ho S Ho S Ho S Ho S Ho S Ho S Ho S Ho S Ho S Ho S Ho S", "substrate_atoms": 40, "positions_from_the_learned_potential_A": [[0.95, 2.08, 7.36], [2.87, 0.43, 8.05], [2.87, 4.95, 8.1], [0.96, 9.77, 9.18], [0.95, 3.83, 9.29], [2.87, 7.6, 10.04], [2.87, 1.31, 10.32], [0.95, 6.25, 11.07], [0.95, 10.8, 11.41], [2.87, 9.02, 12.09], [0.96, 3.47, 13.09], [2.88, 5.22, 13.74], [2.88, 0.68, 14.02], [0.96, 6.98, 14.86], [0.96, 1.95, 15.11], [2.88, 9.27, 15.76], [2.88, 4.24, 16.01], [0.96, 10.54, 16.86], [0.96, 6.0, 17.13], [2.88, 7.75, 17.78], [0.96, 2.14, 18.81], [2.88, 0.39, 19.46], [2.88, 4.93, 19.74], [0.96, 9.85, 20.59], [0.96, 3.66, 20.83], [2.88, 7.56, 21.49], [2.88, 1.37, 21.73], [0.96, 6.29, 22.58], [0.96, 10.83, 22.85], [2.88, 9.08, 23.5], [0.97, 3.36, 24.5], [2.9, 5.19, 25.03], [2.93, 0.73, 25.54], [0.95, 6.84, 26.12], [0.96, 2.14, 26.64], [3.53, 9.75, 26.6], [2.84, 4.14, 27.4], [0.44, 10.92, 28.72], [0.9, 5.99, 28.39], [2.7, 7.64, 29.2], [2.53, 2.98, 42.69], [0.61, 1.12, 43.04], [0.61, 1.11, 40.14], [2.53, 2.98, 40.05], [2.53, 2.98, 37.33], [0.61, 1.11, 37.33], [0.6, 1.11, 34.54], [2.52, 2.97, 34.56], [2.52, 2.95, 31.9], [0.59, 1.0, 31.71], [2.53, 10.46, 42.69], [0.61, 8.6, 43.04], [0.61, 8.59, 40.14], [2.53, 10.46, 40.05], [2.53, 10.46, 37.33], [0.61, 8.59, 37.33], [0.6, 8.6, 34.6], [2.52, 10.47, 34.55], [2.44, 10.32, 30.52], [0.58, 8.74, 31.88], [2.53, 6.72, 42.69], [0.61, 4.86, 43.04], [0.61, 4.85, 40.14], [2.53, 6.72, 40.05], [2.53, 6.72, 37.33], [0.61, 4.85, 37.33], [0.6, 4.84, 34.51], [2.52, 6.74, 34.55], [2.52, 6.77, 31.8], [0.6, 4.85, 31.68]], "relaxed_positions_A": [[0.95, 2.08, 7.36], [2.87, 0.43, 8.05], [2.87, 4.95, 8.1], [0.96, 9.77, 9.18], [0.95, 3.83, 9.29], [2.87, 7.6, 10.04], [2.87, 1.31, 10.32], [0.95, 6.25, 11.07], [0.95, 10.8, 11.41], [2.87, 9.02, 12.09], [0.96, 3.47, 13.09], [2.88, 5.22, 13.74], [2.88, 0.68, 14.02], [0.96, 6.98, 14.86], [0.96, 1.95, 15.11], [2.88, 9.27, 15.76], [2.88, 4.24, 16.01], [0.96, 10.54, 16.86], [0.96, 6.0, 17.13], [2.88, 7.75, 17.78], [0.96, 2.14, 18.81], [2.88, 0.39, 19.46], [2.88, 4.93, 19.74], [0.96, 9.85, 20.59], [0.96, 3.66, 20.83], [2.88, 7.56, 21.49], [2.88, 1.37, 21.73], [0.96, 6.29, 22.58], [0.96, 10.83, 22.85], [2.88, 9.08, 23.5], [0.9, 3.41, 24.54], [2.89, 5.23, 25.1], [2.84, 0.73, 25.56], [0.9, 6.93, 26.15], [0.88, 2.07, 26.64], [3.69, 9.73, 26.51], [2.77, 4.23, 27.4], [0.6, 10.88, 28.67], [0.89, 6.04, 28.42], [2.71, 7.66, 29.27], [2.55, 2.98, 42.63], [0.63, 1.11, 42.98], [0.63, 1.11, 40.07], [2.55, 2.98, 39.98], [2.55, 2.98, 37.27], [0.63, 1.11, 37.27], [0.63, 1.11, 34.48], [2.55, 2.97, 34.56], [2.56, 2.94, 31.94], [0.63, 1.0, 31.68], [2.55, 10.46, 42.63], [0.63, 8.59, 42.98], [0.63, 8.59, 40.07], [2.55, 10.46, 39.98], [2.55, 10.46, 37.27], [0.63, 8.59, 37.27], [0.63, 8.6, 34.54], [2.55, 10.46, 34.53], [2.53, 10.32, 30.44], [0.65, 8.75, 31.86], [2.55, 6.72, 42.63], [0.63, 4.85, 42.98], [0.63, 4.85, 40.07], [2.55, 6.72, 39.98], [2.55, 6.72, 37.27], [0.63, 4.85, 37.27], [0.63, 4.84, 34.45], [2.55, 6.72, 34.55], [2.57, 6.78, 31.85], [0.64, 4.84, 31.65]], "largest_force_eV_per_A": 0.058}, "notes_on_the_results": {"known_limit": "Against measurements of liquid metals on crystals with a gap, this method's works of separation did worse than predicting no change. They are those of ideal, clean faces, and can be many times the measured ones, above all on diamond, SiC and nitrides. Where our DFT code holds a lanthanide's 4f shell in the core, it uses pslibrary's PAW files with an added f projector. That projector was set by agreement with VASP, so a repeat in VASP isn't wholly independent. ", "warnings": ["The Fermi level has reached r²SCAN's own conduction band, whose carriers hold it back, so the barriers are less sure. The edges are read just behind the relaxed atoms.", "The joined cell has rearranged, moving an atom of Ho in HoS by 1.3 Å, and another search could end elsewhere."]}, "run_times": ["structure search with the learned potential PET-MAD and D3 (70 atoms): 172 s on 16 vCPUs (AMD EPYC).", "r²SCAN+rVV10 potentials and edges of a bulk crystal in our DFT code (20 atoms): 6 s on 16 vCPUs (AMD EPYC).", "HSE06 band edges of a bulk crystal in our DFT code (20 atoms): 18 s on 16 vCPUs (AMD EPYC).", "r²SCAN+rVV10 relaxation of a slab in our DFT code, 3 runs (30 to 70 atoms): 34 to 118 s each on 16 vCPUs (AMD EPYC).", "r²SCAN+rVV10 single point of a slab in our DFT code, 3 runs (30 to 70 atoms): 31 to 287 s each on 16 vCPUs (AMD EPYC, Intel Xeon)."]}